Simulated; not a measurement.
{"material": "Im-3m Fe(110) on P-1 Ca₂V₂O₇(101)", "family": "metals on semiconductors and insulators", "design": {"substrate": "Ca2V2O7", "film": "Fe", "fit": 1}, "method": "One abrupt interface between two stoichiometric slabs in vacuum, at 0 K, with the film strained to the substrate. Indices are on the axes of each space group's standard setting. Each crystal was relaxed beforehand in r²SCAN+rVV10 in VASP. The learned potential PET-MAD ranked its faces and endings, and with D3 chose the arrangement, and but for magnetic metals and some other magnets set the film's thinning and inner displacements and each slab's far face, which DFT holds as they are. r²SCAN+rVV10 in our DFT code (PAW, 480 eV, dipole correction) relaxed up to 6 Å on each side of the interface, and the same atoms of each slab alone, for up to three pairs of endings. The values are those of the pair with the highest work of separation less the cost of its two cuts, which is the potential's less what the bare slabs gain in DFT. Band edges are those of the unstrained bulk crystals in HSE06, plus any spin–orbit shift from r²SCAN in VASP, lined up by the atoms' potentials in each slab's middle, and followed to the interface along any field there.", "check_against_measurements": {"summary": "The barriers were compared with published measurements on 249 pairs, whatever face was measured and with a pair's two barriers related by its measured gap, and were 0.45 eV off for electrons and 0.53 for holes (root mean square), with the largest misses on wide gaps. Their differences between two substrates under one metal beat predicting none, though for electrons only narrowly without the gaps of over 5 eV, but those between two metals on one substrate didn't: they were 0.44 eV off against 0.38, though 70% of those measured at 0.2 eV or more had the right sign. The works were compared with those of 62 pairs, mostly from liquid drops on ceramics or glass and then raised by 28% (the median by which the solid metals' calculated surface energies exceed their liquids' measured surface tensions), and were 0.76 J/m² too high on average, most of all on nitrides, SiC and diamond, and their differences were worse than predicting none (1.04 against 0.54 J/m²). The dipole is unchecked. Where two metals' barriers were calculated to differ by 0.65 eV or more, the measured difference was typically a third of that, so a ranking of metals is the calculation's, and may not hold in real contacts. The 25 electron barriers that were calculated at 0.6 eV or less, with 1.5 eV or more for holes, were 0.5 eV too low on average. About a fifth of the library was added after this comparison: most of its magnets, ordered alloys and semimetals, every crystal of over 24 atoms, and those with Pr, Nd or a noble gas. Eleven electron barriers with those metals, seven of them Cr's, were then 0.77 eV off, or 0.43 without Cr on BN, which was 2.2 eV too low. Three more were stopped unfinished.", "properties": {"electron barrier": {"bar": "missed, with an error in a change of substrate of 0.63 eV, against a bar of 0.40 and 1.31 for predicting no change", "least_change_taken_as_resolved": "0.65 eV"}, "hole barrier": {"bar": "missed, with an error in a change of substrate of 0.80 eV, against a bar of 0.40 and 1.71 for predicting no change", "least_change_taken_as_resolved": "0.8 eV"}}, "failed": {"a barrier's change between two metals on one substrate": "an error of 0.44 eV, against a bar of 0.40 and 0.38 for predicting no change", "work of separation": "an error in a change of 1.04 J/m², against a bar of 0.45 and 0.54 for predicting no change"}}, "known_limit": "Against measurements of liquid metals on crystals with a gap, this method's works of separation did worse than predicting no change. They are those of ideal, clean faces, and can be many times the measured ones, above all on diamond, SiC and nitrides.", "warnings": ["Nothing tests how far the two crystals would react in time, or whether this interface could be grown. Other faces, endings or oxygen contents can give very different values."], "caution": "Some of these results are doubtful; see the notes after them.", "substrate": {"formula": "Ca2V2O7", "space_group": "P-1", "lattice_lengths_A": [6.649, 6.915, 6.995], "face": "(101)", "cells_in_the_ending": 1, "outer_planes_before_relaxing": "CaO, V at 0.8 Å, O₂ at 1.3 Å, O₂ at 2.0 Å", "on_the_relaxed_bare_face": "each element's outermost atom lies at a depth of 0.0 Å for O, 0.7 Å for Ca and 1.2 Å for V", "hse06_gap_eV": 4.51, "r2scan_rvv10_gap_without_spin_orbit_coupling_eV": 3.19, "spin_orbit_coupling_included": false, "bare_ionisation_energy_eV": 7.4, "bare_electron_affinity_eV": 2.89}, "film": {"formula": "Fe", "space_group": "Im-3m", "lattice_lengths_A": [2.855, 2.855, 2.855], "face": "(110)", "cells_in_the_ending": 1, "outer_planes_before_relaxing": "Fe, Fe at 2.0 Å", "note": "The lattice lengths are the unstrained crystal's, and the bare levels the strained film's.", "bare_work_function_eV": 5.09}, "fit": "9 cells of Fe(110) on 1 of Ca₂V₂O₇(101), with [1-12] along [010], in 49.9 Å² and 142 atoms; the film is strained by +0.4% and −4.2% in the plane and +2.1% along its normal", "values": {"electron_barrier_eV": 0.78, "hole_barrier_eV": 3.73, "work_of_separation_J_per_m2": 1.06, "shortest_distance_across_A": 1.93, "interface_dipole_eV": 1.42}, "standard_errors": {}, "definitions": {"electron_barrier_eV": "The substrate's conduction edge less the Fermi level.", "hole_barrier_eV": "The Fermi level less the substrate's valence edge.", "work_of_separation_J_per_m2": "The energy to part the interface into two relaxed slabs, with the film still strained.", "shortest_distance_across_A": "The shortest distance between an atom of the substrate and one of the film.", "interface_dipole_eV": "How far joining raises the film's levels against the substrate's, from where a common vacuum level puts them."}, "search": ["the learned potential PET-MAD, with D3's dispersion, relaxed 32 placings, and has a work of separation of 1.61 J/m² for this one", "Ca₂V₂O₇ ends, before relaxing and in one cell of its face, in CaO, V at 0.8 Å, O₂ at 1.3 Å, O₂ at 2.0 Å", "the potential has no spin, and was given Cr in place of Fe", "in the search, ferromagnetic Fe kept its bulk's structure throughout"], "other_endings": [], "bonding": "shortest distance across 1.93 Å (Fe–O, the film's atom first); contacts within 1.17 times their covalent radii and 0.7 Å of both atoms' shortest: Fe–O 14.0 per nm² at 1.93–2.25 Å, Fe–V 6.0 per nm² at 2.48–2.69 Å", "structure": {"cell_A": [[6.915, 0.0, 0.0], [-0.324, 7.218, 0.0], [0.0, 0.0, 50.4]], "symbols": "O Ca V O O O O O Ca O V V O Ca O O O O O O V Ca Ca V O O O O O O Ca O V V O Ca O O O O O O V Ca Ca V O O O O O O Ca O V V O Ca O O O O O O V Ca Ca V O O O O O O Ca O V V O Ca O O O O O V Ca O Fe Fe Fe Fe Fe Fe Fe Fe Fe Fe Fe Fe Fe Fe Fe Fe Fe Fe Fe Fe Fe Fe Fe Fe Fe Fe Fe Fe Fe Fe Fe Fe Fe Fe Fe Fe Fe Fe Fe Fe Fe Fe Fe Fe Fe Fe Fe Fe Fe Fe Fe Fe Fe Fe", "substrate_atoms": 88, "positions_from_the_learned_potential_A": [[3.73, 1.12, 7.39], [5.85, 1.22, 8.15], [2.56, 0.86, 8.56], [1.13, 1.81, 8.41], [1.92, 6.48, 8.81], [5.55, 6.73, 9.51], [5.53, 2.96, 9.58], [3.38, 1.23, 10.17], [0.79, 3.17, 10.39], [3.06, 3.96, 10.44], [4.2, 2.74, 10.62], [6.24, 6.68, 11.03], [0.4, 5.37, 11.17], [2.72, 6.16, 11.12], [0.49, 0.95, 11.41], [4.93, 6.44, 12.13], [4.76, 2.65, 12.2], [0.95, 3.08, 12.7], [2.6, 0.37, 12.9], [2.96, 4.83, 13.21], [1.27, 1.34, 13.25], [5.3, 4.5, 13.49], [4.67, 0.89, 13.82], [1.78, 4.04, 14.06], [0.08, 0.57, 14.09], [0.45, 5.01, 14.39], [2.11, 2.29, 14.61], [5.18, 2.8, 15.14], [4.69, 6.18, 15.23], [2.57, 4.4, 15.89], [-0.03, 6.47, 16.11], [2.29, 7.17, 16.16], [3.38, 5.88, 16.32], [5.78, 2.76, 16.73], [-0.04, 1.48, 16.89], [2.28, 2.18, 16.94], [6.6, 4.24, 17.16], [4.47, 2.46, 17.83], [3.99, 5.85, 17.91], [0.14, 6.35, 18.44], [1.8, 3.63, 18.67], [2.5, 0.86, 18.96], [0.47, 4.6, 18.99], [4.82, 0.54, 19.23], [3.86, 4.14, 19.57], [1.3, 0.08, 19.8], [6.19, 3.82, 19.84], [-0.03, 1.05, 20.13], [1.31, 5.55, 20.35], [4.37, 6.05, 20.88], [4.21, 2.21, 20.97], [2.09, 0.44, 21.63], [6.41, 2.5, 21.85], [1.81, 3.2, 21.9], [2.9, 1.92, 22.06], [4.98, 6.01, 22.48], [6.07, 4.73, 22.63], [1.47, 5.43, 22.69], [6.11, 0.27, 22.91], [3.66, 5.72, 23.57], [3.51, 1.88, 23.65], [6.57, 2.38, 24.18], [1.0, 6.88, 24.41], [1.69, 4.11, 24.7], [-0.01, 0.64, 24.73], [4.02, 3.79, 24.97], [3.45, 0.2, 25.19], [0.47, 3.29, 25.47], [5.45, 7.07, 25.62], [6.14, 4.23, 26.07], [0.88, 1.66, 26.11], [4.13, 2.05, 26.59], [3.34, 5.53, 26.52], [1.5, 3.71, 27.81], [5.39, 5.67, 27.73], [0.78, 6.4, 27.68], [2.11, 5.33, 27.73], [4.54, 1.91, 28.22], [5.64, 0.65, 28.47], [0.92, 1.31, 28.37], [5.23, 3.4, 28.95], [3.11, 1.56, 29.06], [2.99, 5.53, 29.15], [6.55, 5.41, 31.32], [0.52, 2.36, 30.53], [6.15, 3.51, 30.76], [2.52, 3.51, 29.98], [4.26, 3.95, 31.44], [3.87, 6.83, 43.01], [2.75, 6.03, 40.95], [3.87, 6.83, 38.89], [2.75, 6.03, 36.83], [3.87, 6.83, 34.77], [2.75, 6.03, 32.71], [4.09, 2.02, 43.01], [2.97, 1.22, 40.95], [4.09, 2.02, 38.89], [2.97, 1.22, 36.83], [4.09, 2.02, 34.77], [2.97, 1.22, 32.71], [6.43, 1.22, 43.01], [5.31, 0.42, 40.95], [6.43, 1.22, 38.89], [5.31, 0.42, 36.83], [6.43, 1.22, 34.77], [5.31, 0.42, 32.71], [1.85, 0.42, 43.01], [0.41, 6.83, 40.95], [1.85, 0.42, 38.89], [0.41, 6.83, 36.83], [1.85, 0.42, 34.77], [0.41, 6.83, 32.71], [3.98, 4.43, 43.01], [2.86, 3.62, 40.95], [3.98, 4.43, 38.89], [2.86, 3.62, 36.83], [3.98, 4.43, 34.77], [2.86, 3.62, 32.71], [6.32, 3.62, 43.01], [5.2, 2.82, 40.95], [6.32, 3.62, 38.89], [5.2, 2.82, 36.83], [6.32, 3.62, 34.77], [5.2, 2.82, 32.71], [1.75, 2.82, 43.01], [0.63, 2.02, 40.95], [1.75, 2.82, 38.89], [0.63, 2.02, 36.83], [1.75, 2.82, 34.77], [0.63, 2.02, 32.71], [6.21, 6.03, 43.01], [5.09, 5.23, 40.95], [6.21, 6.03, 38.89], [5.09, 5.23, 36.83], [6.21, 6.03, 34.77], [5.09, 5.23, 32.71], [1.64, 5.23, 43.01], [0.52, 4.43, 40.95], [1.64, 5.23, 38.89], [0.52, 4.43, 36.83], [1.64, 5.23, 34.77], [0.52, 4.43, 32.71]], "relaxed_positions_A": [[3.73, 1.12, 7.39], [5.85, 1.22, 8.15], [2.56, 0.86, 8.56], [1.13, 1.81, 8.41], [1.92, 6.48, 8.81], [5.55, 6.73, 9.51], [5.53, 2.96, 9.58], [3.38, 1.23, 10.17], [0.79, 3.17, 10.39], [3.06, 3.96, 10.44], [4.2, 2.74, 10.62], [6.24, 6.68, 11.03], [0.4, 5.37, 11.17], [2.72, 6.16, 11.12], [0.49, 0.95, 11.41], [4.93, 6.44, 12.13], [4.76, 2.65, 12.2], [0.95, 3.08, 12.7], [2.6, 0.37, 12.9], [2.96, 4.83, 13.21], [1.27, 1.34, 13.25], [5.3, 4.5, 13.49], [4.67, 0.89, 13.82], [1.78, 4.04, 14.06], [0.08, 0.57, 14.09], [0.45, 5.01, 14.39], [2.11, 2.29, 14.61], [5.18, 2.8, 15.14], [4.69, 6.18, 15.23], [2.57, 4.4, 15.89], [-0.03, 6.47, 16.11], [2.29, 7.17, 16.16], [3.38, 5.88, 16.32], [5.78, 2.76, 16.73], [-0.04, 1.48, 16.89], [2.28, 2.18, 16.94], [6.6, 4.24, 17.16], [4.47, 2.46, 17.83], [3.99, 5.85, 17.91], [0.14, 6.35, 18.44], [1.8, 3.63, 18.67], [2.5, 0.86, 18.96], [0.47, 4.6, 18.99], [4.82, 0.54, 19.23], [3.86, 4.14, 19.57], [1.3, 0.08, 19.8], [6.19, 3.82, 19.84], [-0.03, 1.05, 20.13], [1.31, 5.55, 20.35], [4.37, 6.05, 20.88], [4.21, 2.21, 20.97], [2.09, 0.44, 21.63], [6.41, 2.5, 21.85], [1.81, 3.2, 21.9], [2.9, 1.92, 22.06], [4.98, 6.01, 22.48], [6.07, 4.73, 22.63], [1.47, 5.43, 22.69], [6.11, 0.27, 22.91], [3.66, 5.72, 23.57], [3.51, 1.88, 23.65], [6.57, 2.38, 24.18], [1.0, 6.88, 24.41], [1.69, 4.11, 24.7], [-0.01, 0.64, 24.73], [4.02, 3.79, 24.97], [3.4, 0.21, 25.25], [0.49, 3.27, 25.48], [5.42, 7.08, 25.62], [6.13, 4.19, 26.08], [0.93, 1.64, 26.11], [4.05, 2.08, 26.6], [3.36, 5.5, 26.52], [1.51, 3.7, 27.82], [5.43, 5.69, 27.69], [0.82, 6.4, 27.67], [2.13, 5.3, 27.75], [4.53, 1.94, 28.23], [5.64, 0.68, 28.41], [0.96, 1.33, 28.39], [5.24, 3.42, 28.93], [3.14, 1.6, 29.14], [3.0, 5.51, 29.16], [6.75, 5.09, 31.25], [0.54, 2.32, 30.46], [6.05, 3.49, 30.76], [2.5, 3.56, 30.11], [4.28, 3.64, 31.53], [3.87, 6.66, 43.07], [2.75, 5.86, 41.01], [3.87, 6.66, 38.95], [2.76, 5.84, 36.91], [3.89, 6.62, 34.86], [2.79, 5.8, 32.88], [4.08, 1.85, 43.07], [2.97, 1.04, 41.01], [4.08, 1.85, 38.95], [2.95, 1.02, 36.9], [4.08, 1.8, 34.88], [2.98, 0.95, 32.81], [6.42, 1.04, 43.07], [5.31, 0.24, 41.01], [6.42, 1.04, 38.95], [5.32, 0.24, 36.89], [6.47, 1.02, 34.75], [5.32, 0.17, 32.81], [1.85, 0.24, 43.07], [0.41, 6.66, 41.01], [1.85, 0.24, 38.95], [0.42, 6.65, 36.88], [1.85, 0.18, 34.79], [0.45, 6.53, 32.6], [3.97, 4.25, 43.07], [2.86, 3.45, 41.01], [3.97, 4.25, 38.95], [2.85, 3.42, 36.91], [4.0, 4.22, 34.9], [2.92, 3.35, 32.95], [6.31, 3.45, 43.07], [5.2, 2.65, 41.01], [6.31, 3.45, 38.95], [5.2, 2.64, 36.91], [6.32, 3.43, 34.9], [5.26, 2.51, 32.9], [1.74, 2.65, 43.07], [0.62, 1.85, 41.01], [1.74, 2.65, 38.95], [0.62, 1.83, 36.89], [1.71, 2.58, 34.82], [0.66, 1.79, 32.32], [6.21, 5.86, 43.07], [5.09, 5.05, 41.01], [6.21, 5.86, 38.95], [5.11, 5.06, 36.91], [6.24, 5.84, 34.82], [5.12, 4.99, 32.79], [1.63, 5.05, 43.07], [0.52, 4.25, 41.01], [1.63, 5.05, 38.95], [0.52, 4.24, 36.91], [1.66, 5.0, 34.89], [0.61, 4.15, 32.9]], "largest_force_eV_per_A": 0.054}, "notes_on_the_results": {"warnings": ["The joined cell has rearranged, moving an atom of O in Ca₂V₂O₇ by 1.7 Å, and another search could end elsewhere."]}, "run_times": ["structure search with the learned potential PET-MAD and D3 (142 atoms): 394 s on 16 vCPUs (AMD EPYC).", "r²SCAN+rVV10 potentials and edges of a bulk crystal in our DFT code (22 atoms): 8 s on 16 vCPUs (AMD EPYC).", "HSE06 band edges of a bulk crystal in our DFT code (22 atoms): 12 s on 60 vCPUs (AMD EPYC).", "r²SCAN+rVV10 relaxation of a slab in our DFT code, 3 runs (54 to 142 atoms): 88 to 3,096 s each on 16 vCPUs (Intel Xeon).", "r²SCAN+rVV10 single point of a slab in our DFT code (142 atoms): 924 s on 60 vCPUs (AMD EPYC).", "r²SCAN+rVV10 single point of a slab in our DFT code, 2 runs (54 to 88 atoms): 82 to 382 s each on 16 vCPUs (Intel Xeon)."]}